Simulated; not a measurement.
{"material": "F-43m GaSb(110) on Pm-3m LaAlO₃(110)", "family": "junctions of semiconductors and insulators", "design": {"substrate": "LaAlO3 Pm-3m", "film": "GaSb", "fit": 1}, "method": "One abrupt interface between two stoichiometric slabs in vacuum, at 0 K, with the film strained to the substrate. Indices are on the axes of each space group's standard setting. Each crystal was relaxed beforehand in r²SCAN+rVV10 in VASP. The learned potential PET-MAD ranked its faces and endings, and with D3 chose the arrangement, and but for magnetic metals and some other magnets set the film's thinning and inner displacements and each slab's far face, which DFT holds as they are. r²SCAN+rVV10 in our DFT code (PAW, 480 eV, dipole correction) relaxed up to 6 Å on each side of the interface, and the same atoms of each slab alone, for up to three pairs of endings. The values are those of the pair with the highest work of separation less the cost of its two cuts, which is the potential's less what the bare slabs gain in DFT. Band edges are those of the unstrained bulk crystals in HSE06, plus any spin–orbit shift from r²SCAN in VASP, lined up by the atoms' potentials in each slab's middle, and followed to the interface along any field there.", "check_against_measurements": {"summary": "The valence offsets were compared with published measurements on 103 pairs, whatever face was measured, and the conduction offsets on 40, many of them derived from measured gaps. They were 0.91 and 0.93 eV off (root mean square). Half of the valence offsets were within 0.38 eV, but 19 missed by over 1 eV, and the worst by 3.9 eV. Sorted afterwards, those with a face that is said to be made neutral by a partly filled plane, or with a warning of a field, did no better than predicting no change, and those with a gap of over 6 eV were about 1.2 eV off. The work and the dipole are unchecked. About a fifth of the library was added after this comparison: most of its magnets, ordered alloys and semimetals, every crystal of over 24 atoms, and those with Pr, Nd or a noble gas.", "properties": {"valence offset": {"bar": "missed, with a mean error in a change of 0.92 eV, against a bar of 0.35 and 1.76 for predicting no change", "least_change_taken_as_resolved": "0.95 eV"}, "conduction offset": {"bar": "missed, with a mean error in a change of 0.70 eV, against a bar of 0.35 and 1.42 for predicting no change", "least_change_taken_as_resolved": "0.95 eV"}}}, "known_limit": "Our DFT code often warns that a k-mesh, which is shifted off Γ, lacks the crystal's symmetry. For 107 bulk crystals with that warning, the HSE06 gaps were within 0.1 eV of VASP's. Its effect on the slabs is untested.", "warnings": ["Nothing tests how far the two crystals would react in time, or whether this interface could be grown. Other faces, endings or oxygen contents can give very different values."], "caution": "Some of these results are doubtful; see the notes after them.", "substrate": {"formula": "LaAlO3", "space_group": "Pm-3m", "lattice_lengths_A": [3.775, 3.775, 3.775], "face": "(110)", "cells_in_the_ending": 1, "outer_planes_before_relaxing": "O, LaAlO at 1.3 Å, O₂ at 2.7 Å (the cut goes through a plane of O₂, and leaves it partly filled, with O)", "on_the_relaxed_bare_face": "each element's outermost atom lies at a depth of 0.0 Å for O, 0.9 Å for La and 1.1 Å for Al", "hse06_gap_eV": 4.87, "r2scan_rvv10_gap_without_spin_orbit_coupling_eV": 4.0, "spin_orbit_coupling_included": true, "bare_ionisation_energy_eV": 7.39, "bare_electron_affinity_eV": 2.53}, "film": {"formula": "GaSb", "space_group": "F-43m", "lattice_lengths_A": [6.11, 6.11, 6.11], "face": "(110)", "cells_in_the_ending": 1, "outer_planes_before_relaxing": "GaSb, GaSb at 2.2 Å", "on_the_relaxed_bare_face": "each element's outermost atom lies at a depth of 0.0 Å for Sb and 0.8 Å for Ga", "note": "The lattice lengths are the unstrained crystal's, and the bare levels the strained film's.", "hse06_gap_eV": 0.61, "r2scan_rvv10_gap_without_spin_orbit_coupling_eV": 0.49, "spin_orbit_coupling_included": true, "bare_ionisation_energy_eV": 4.59, "bare_electron_affinity_eV": 3.98}, "fit": "3 cells of GaSb(110) on 4 of LaAlO₃(110), with [1-1-2] along [001], in 80.6 Å² and 206 atoms; the film is strained by +0.9% and +0.9% in the plane and −0.4% along its normal", "values": {"valence_offset_eV": 3.73, "conduction_offset_eV": -0.53, "work_of_separation_J_per_m2": 0.56, "shortest_distance_across_A": 1.92, "interface_dipole_eV": 0.92, "alignment": "straddling (type I), with the lower conduction edge in GaSb and the higher valence edge in GaSb"}, "standard_errors": {}, "definitions": {"valence_offset_eV": "The film's valence edge less the substrate's.", "conduction_offset_eV": "The film's conduction edge less the substrate's.", "work_of_separation_J_per_m2": "The energy to part the interface into two relaxed slabs, with the film still strained.", "shortest_distance_across_A": "The shortest distance between an atom of the substrate and one of the film.", "interface_dipole_eV": "How far joining raises the film's levels against the substrate's, from where a common vacuum level puts them."}, "search": ["the learned potential PET-MAD, with D3's dispersion, relaxed 32 placings, and has a work of separation of 0.65 J/m² for this one", "LaAlO₃ ends, before relaxing and in one cell of its face, in O, LaAlO at 1.3 Å, O₂ at 2.7 Å (the cut goes through a plane of O₂, and leaves it partly filled, with O)", "GaSb ends, before relaxing and in one cell of its face, in GaSb, GaSb at 2.2 Å"], "other_endings": [], "bonding": "shortest distance across 1.92 Å (Ga–O, the film's atom first); contacts within 1.17 times their covalent radii and 0.7 Å of both atoms' shortest: Ga–O 2.5 per nm² at 1.92 Å, Sb–O 1.2 per nm² at 2.10 Å, Sb–Al 1.2 per nm² at 2.86 Å, Ga–La 1.2 per nm² at 3.15 Å, Sb–La 1.2 per nm² at 3.16 Å", "structure": {"cell_A": [[7.55, 0.0, 0.0], [0.0, 10.677, 0.0], [0.0, 0.0, 56.0]], "symbols": "O La Al O O O La Al O O O La Al O O O La Al O O O La Al O O O La Al O O O La Al O O O La Al O O O La Al O O O La Al O O O La Al O O O La Al O O O La Al O O O La Al O O O La Al O O O La Al O O O La Al O O O La Al O O O La Al O O O La Al O O O La Al O O O La Al O O O La Al O O O La Al O O O La Al O O O La Al O O O La Al O O O La Al O O Ga Sb Ga Sb Ga Sb Ga Sb Ga Sb Ga Sb Ga Sb Ga Sb Ga Sb Ga Sb Ga Sb Ga Sb Ga Sb Ga Sb Ga Sb Ga Sb Ga Sb Ga Sb Ga Sb Ga Sb Ga Sb Ga Sb Ga Sb Ga Sb Ga Sb Ga Sb Ga Sb Ga Sb Ga Sb Ga Sb Ga Sb Ga Sb Ga Sb", "substrate_atoms": 140, "positions_from_the_learned_potential_A": [[1.89, 4.32, 7.17], [0.0, 5.28, 8.13], [1.89, 2.82, 8.24], [0.0, 2.53, 8.07], [1.89, 1.28, 9.37], [1.89, 3.9, 9.69], [7.55, 2.65, 10.88], [1.89, 5.34, 10.85], [0.0, 5.36, 10.85], [1.89, 4.06, 12.26], [1.89, 1.38, 12.14], [0.0, 0.0, 13.53], [1.89, 2.67, 13.53], [0.0, 2.67, 13.53], [1.89, 1.33, 14.86], [1.89, 4.0, 14.86], [0.0, 2.67, 16.2], [1.89, 0.0, 16.2], [0.0, 0.0, 16.2], [1.89, 4.0, 17.53], [1.89, 1.33, 17.53], [0.0, 0.0, 18.86], [1.89, 2.67, 18.86], [0.0, 2.67, 18.86], [1.87, 1.36, 20.25], [1.91, 4.02, 20.2], [0.0, 2.64, 21.53], [1.88, 0.01, 21.56], [0.0, 10.65, 21.53], [1.92, 3.97, 22.82], [1.82, 1.29, 23.0], [0.01, 10.53, 24.31], [1.86, 2.74, 24.16], [7.52, 2.71, 24.19], [1.87, 4.18, 25.43], [1.89, 9.66, 7.17], [0.0, 10.61, 8.13], [1.89, 8.16, 8.24], [0.0, 7.87, 8.07], [1.89, 6.62, 9.37], [1.89, 9.23, 9.69], [7.55, 7.99, 10.88], [1.89, 0.0, 10.85], [0.0, 0.02, 10.85], [1.89, 9.4, 12.26], [1.89, 6.72, 12.14], [0.0, 5.34, 13.53], [1.89, 8.01, 13.53], [0.0, 8.01, 13.53], [1.89, 6.67, 14.86], [1.89, 9.34, 14.86], [0.0, 8.01, 16.2], [1.89, 5.34, 16.2], [0.0, 5.34, 16.2], [1.89, 9.34, 17.53], [1.89, 6.67, 17.53], [0.0, 5.34, 18.86], [1.89, 8.01, 18.86], [0.0, 8.01, 18.86], [1.87, 6.69, 20.25], [1.91, 9.36, 20.2], [7.54, 8.01, 21.5], [1.89, 5.33, 21.54], [0.0, 5.29, 21.56], [1.95, 9.34, 22.84], [1.84, 6.55, 23.04], [7.51, 5.31, 24.18], [1.93, 8.04, 24.08], [0.04, 8.01, 24.07], [2.06, 8.99, 25.57], [5.66, 4.32, 7.17], [3.78, 5.28, 8.13], [5.66, 2.82, 8.24], [3.78, 2.53, 8.07], [5.66, 1.28, 9.37], [5.66, 3.9, 9.69], [3.77, 2.65, 10.88], [5.66, 5.34, 10.85], [3.78, 5.36, 10.85], [5.66, 4.06, 12.26], [5.66, 1.38, 12.14], [3.77, 0.0, 13.53], [5.66, 2.67, 13.53], [3.77, 2.67, 13.53], [5.66, 1.33, 14.86], [5.66, 4.0, 14.86], [3.77, 2.67, 16.2], [5.66, 0.0, 16.2], [3.77, 0.0, 16.2], [5.66, 4.0, 17.53], [5.66, 1.33, 17.53], [3.77, 0.0, 18.86], [5.66, 2.67, 18.86], [3.77, 2.67, 18.86], [5.68, 1.4, 20.29], [5.64, 4.05, 20.16], [3.75, 2.65, 21.5], [5.67, 10.66, 21.53], [3.78, 0.07, 21.54], [5.6, 3.92, 22.78], [5.72, 1.2, 23.09], [3.8, 10.61, 24.2], [5.64, 2.74, 24.14], [3.75, 2.54, 24.18], [5.56, 4.12, 25.38], [5.66, 9.66, 7.17], [3.78, 10.61, 8.13], [5.66, 8.16, 8.24], [3.78, 7.87, 8.07], [5.66, 6.62, 9.37], [5.66, 9.23, 9.69], [3.77, 7.99, 10.88], [5.66, 0.0, 10.85], [3.78, 0.02, 10.85], [5.66, 9.4, 12.26], [5.66, 6.72, 12.14], [3.77, 5.34, 13.53], [5.66, 8.01, 13.53], [3.77, 8.01, 13.53], [5.66, 6.67, 14.86], [5.66, 9.34, 14.86], [3.77, 8.01, 16.2], [5.66, 5.34, 16.2], [3.77, 5.34, 16.2], [5.66, 9.34, 17.53], [5.66, 6.67, 17.53], [3.77, 5.34, 18.86], [5.66, 8.01, 18.86], [3.77, 8.01, 18.86], [5.68, 6.73, 20.27], [5.64, 9.42, 20.11], [3.79, 8.02, 21.47], [5.66, 5.33, 21.53], [3.78, 5.39, 21.57], [5.62, 9.16, 22.62], [5.73, 6.51, 23.05], [3.8, 5.3, 24.18], [5.68, 8.1, 24.13], [3.81, 7.81, 24.06], [5.66, 9.67, 25.1], [6.26, 5.07, 48.07], [6.05, 7.58, 48.83], [7.14, 8.34, 46.52], [2.1, 7.45, 46.4], [3.39, 8.37, 44.27], [5.91, 7.48, 44.3], [7.16, 8.36, 42.13], [7.15, 0.35, 42.13], [3.38, 8.36, 39.98], [5.89, 7.46, 39.98], [7.16, 8.36, 37.82], [7.15, 0.35, 37.82], [3.38, 8.36, 35.67], [5.89, 7.46, 35.67], [7.16, 8.36, 33.52], [7.15, 0.35, 33.52], [3.33, 8.33, 31.33], [5.86, 7.49, 31.34], [6.99, 8.28, 29.05], [7.22, 0.29, 29.18], [3.18, 8.72, 27.09], [5.64, 7.29, 26.87], [1.23, 1.51, 48.07], [1.02, 4.03, 48.83], [2.1, 4.78, 46.52], [4.62, 3.89, 46.4], [5.91, 4.81, 44.27], [0.88, 3.92, 44.3], [2.12, 4.8, 42.13], [2.11, 7.46, 42.13], [5.9, 4.8, 39.98], [0.86, 3.9, 39.98], [2.12, 4.8, 37.82], [2.11, 7.46, 37.82], [5.9, 4.8, 35.67], [0.86, 3.9, 35.67], [2.12, 4.8, 33.52], [2.11, 7.46, 33.52], [5.95, 4.85, 31.41], [0.89, 3.9, 31.34], [2.28, 4.9, 29.26], [2.0, 7.52, 29.15], [5.95, 4.68, 27.16], [0.99, 3.78, 27.26], [3.75, 8.63, 48.07], [3.53, 0.47, 48.83], [4.62, 1.22, 46.52], [7.13, 0.33, 46.4], [0.88, 1.25, 44.27], [3.39, 0.36, 44.3], [4.64, 1.24, 42.13], [4.63, 3.9, 42.13], [0.87, 1.24, 39.98], [3.37, 0.35, 39.98], [4.64, 1.24, 37.82], [4.63, 3.9, 37.82], [0.87, 1.24, 35.67], [3.37, 0.35, 35.67], [4.64, 1.24, 33.52], [4.63, 3.9, 33.52], [0.88, 1.2, 31.35], [3.37, 0.3, 31.45], [4.78, 1.21, 29.46], [4.72, 3.84, 29.32], [1.03, 1.15, 27.05], [3.57, 0.61, 27.32]], "relaxed_positions_A": [[1.89, 4.32, 7.17], [0.0, 5.28, 8.13], [1.89, 2.82, 8.24], [0.0, 2.53, 8.07], [1.89, 1.28, 9.37], [1.89, 3.9, 9.69], [7.55, 2.65, 10.88], [1.89, 5.34, 10.85], [0.0, 5.36, 10.85], [1.89, 4.06, 12.26], [1.89, 1.38, 12.14], [0.0, 0.0, 13.53], [1.89, 2.67, 13.53], [0.0, 2.67, 13.53], [1.89, 1.33, 14.86], [1.89, 4.0, 14.86], [0.0, 2.67, 16.2], [1.89, 0.0, 16.2], [0.0, 0.0, 16.2], [1.89, 4.0, 17.53], [1.89, 1.33, 17.53], [0.0, 0.0, 18.86], [1.89, 2.67, 18.86], [0.0, 2.67, 18.86], [1.87, 1.36, 20.23], [1.91, 4.02, 20.19], [-0.0, 2.63, 21.56], [1.88, 0.01, 21.55], [-0.0, 10.65, 21.53], [1.93, 3.97, 22.83], [1.81, 1.31, 22.96], [0.01, 10.56, 24.33], [1.85, 2.74, 24.2], [7.5, 2.74, 24.15], [1.86, 4.23, 25.42], [1.89, 9.66, 7.17], [0.0, 10.61, 8.13], [1.89, 8.16, 8.24], [0.0, 7.87, 8.07], [1.89, 6.62, 9.37], [1.89, 9.23, 9.69], [7.55, 7.99, 10.88], [1.89, 0.0, 10.85], [0.0, 0.02, 10.85], [1.89, 9.4, 12.26], [1.89, 6.72, 12.14], [0.0, 5.34, 13.53], [1.89, 8.01, 13.53], [0.0, 8.01, 13.53], [1.89, 6.67, 14.86], [1.89, 9.34, 14.86], [0.0, 8.01, 16.2], [1.89, 5.34, 16.2], [0.0, 5.34, 16.2], [1.89, 9.34, 17.53], [1.89, 6.67, 17.53], [0.0, 5.34, 18.86], [1.89, 8.01, 18.86], [0.0, 8.01, 18.86], [1.86, 6.69, 20.24], [1.9, 9.36, 20.19], [7.54, 8.01, 21.53], [1.88, 5.32, 21.55], [-0.0, 5.29, 21.56], [1.94, 9.33, 22.83], [1.84, 6.56, 23.04], [7.5, 5.32, 24.21], [1.93, 8.07, 24.1], [0.04, 8.01, 24.09], [2.07, 9.03, 25.58], [5.66, 4.32, 7.17], [3.78, 5.28, 8.13], [5.66, 2.82, 8.24], [3.78, 2.53, 8.07], [5.66, 1.28, 9.37], [5.66, 3.9, 9.69], [3.77, 2.65, 10.88], [5.66, 5.34, 10.85], [3.78, 5.36, 10.85], [5.66, 4.06, 12.26], [5.66, 1.38, 12.14], [3.77, 0.0, 13.53], [5.66, 2.67, 13.53], [3.77, 2.67, 13.53], [5.66, 1.33, 14.86], [5.66, 4.0, 14.86], [3.77, 2.67, 16.2], [5.66, 0.0, 16.2], [3.77, 0.0, 16.2], [5.66, 4.0, 17.53], [5.66, 1.33, 17.53], [3.77, 0.0, 18.86], [5.66, 2.67, 18.86], [3.77, 2.67, 18.86], [5.68, 1.41, 20.29], [5.64, 4.07, 20.14], [3.74, 2.64, 21.54], [5.67, 10.66, 21.54], [3.78, 0.07, 21.53], [5.58, 3.92, 22.76], [5.7, 1.2, 23.09], [3.78, 10.64, 24.24], [5.62, 2.76, 24.15], [3.74, 2.55, 24.18], [5.56, 4.13, 25.38], [5.66, 9.66, 7.17], [3.78, 10.61, 8.13], [5.66, 8.16, 8.24], [3.78, 7.87, 8.07], [5.66, 6.62, 9.37], [5.66, 9.23, 9.69], [3.77, 7.99, 10.88], [5.66, 0.0, 10.85], [3.78, 0.02, 10.85], [5.66, 9.4, 12.26], [5.66, 6.72, 12.14], [3.77, 5.34, 13.53], [5.66, 8.01, 13.53], [3.77, 8.01, 13.53], [5.66, 6.67, 14.86], [5.66, 9.34, 14.86], [3.77, 8.01, 16.2], [5.66, 5.34, 16.2], [3.77, 5.34, 16.2], [5.66, 9.34, 17.53], [5.66, 6.67, 17.53], [3.77, 5.34, 18.86], [5.66, 8.01, 18.86], [3.77, 8.01, 18.86], [5.68, 6.73, 20.27], [5.64, 9.43, 20.1], [3.79, 8.01, 21.51], [5.66, 5.33, 21.53], [3.77, 5.41, 21.56], [5.62, 9.15, 22.62], [5.73, 6.52, 23.04], [3.79, 5.31, 24.21], [5.68, 8.1, 24.16], [3.8, 7.82, 24.06], [5.67, 9.68, 25.09], [6.39, 5.09, 48.02], [6.17, 7.6, 48.79], [7.26, 8.36, 46.47], [2.22, 7.47, 46.36], [3.52, 8.38, 44.22], [6.03, 7.49, 44.25], [7.28, 8.37, 42.08], [7.27, 0.36, 42.08], [3.51, 8.37, 39.93], [6.01, 7.48, 39.93], [7.28, 8.37, 37.78], [7.27, 0.36, 37.78], [3.51, 8.37, 35.63], [6.01, 7.48, 35.63], [7.28, 8.37, 33.47], [7.27, 0.36, 33.47], [3.44, 8.34, 31.3], [5.97, 7.52, 31.29], [7.06, 8.3, 28.98], [7.43, 0.3, 29.04], [3.22, 8.79, 27.11], [5.63, 7.27, 26.89], [1.36, 1.53, 48.02], [1.14, 4.04, 48.79], [2.23, 4.8, 46.47], [4.74, 3.91, 46.36], [6.03, 4.82, 44.22], [1.0, 3.93, 44.25], [2.25, 4.82, 42.08], [2.24, 7.48, 42.08], [6.02, 4.82, 39.93], [0.98, 3.92, 39.93], [2.25, 4.82, 37.78], [2.24, 7.48, 37.78], [6.02, 4.82, 35.63], [0.98, 3.92, 35.63], [2.25, 4.82, 33.47], [2.24, 7.48, 33.47], [6.07, 4.88, 31.37], [1.0, 3.89, 31.3], [2.38, 4.93, 29.25], [2.08, 7.54, 29.14], [6.0, 4.68, 27.18], [1.03, 3.81, 27.3], [3.87, 8.64, 48.02], [3.66, 0.48, 48.79], [4.74, 1.24, 46.47], [7.26, 0.35, 46.36], [1.0, 1.26, 44.22], [3.52, 0.37, 44.25], [4.76, 1.26, 42.08], [4.76, 3.92, 42.08], [0.99, 1.26, 39.93], [3.5, 0.36, 39.93], [4.76, 1.26, 37.78], [4.76, 3.92, 37.78], [0.99, 1.26, 35.63], [3.5, 0.36, 35.63], [4.76, 1.26, 33.47], [4.76, 3.92, 33.47], [1.01, 1.19, 31.28], [3.51, 0.3, 31.43], [4.99, 1.2, 29.5], [4.79, 3.82, 29.33], [1.3, 1.22, 26.87], [3.83, 0.67, 27.32]], "largest_force_eV_per_A": 0.077}, "notes_on_the_results": {"warnings": ["LaAlO₃'s bare levels, and so the dipole, are those of its partly filled plane, and may be far from a real surface's. So may the line-up, where the crystals hardly bond."]}, "run_times": ["structure search with the learned potential PET-MAD and D3 (206 atoms): 459 s on 16 vCPUs (AMD EPYC).", "r²SCAN+rVV10 potentials and edges of a bulk crystal in our DFT code, 2 runs (2 to 5 atoms): 4 s each on 16 vCPUs (AMD EPYC).", "HSE06 band edges of a bulk crystal in our DFT code, 2 runs (2 to 5 atoms): 5 to 8 s each on 16 vCPUs (AMD EPYC).", "r²SCAN+rVV10 relaxation of a slab in our DFT code, 3 runs (66 to 206 atoms): 72 to 578 s each on 16 vCPUs (AMD EPYC).", "r²SCAN+rVV10 single point of a slab in our DFT code, 3 runs (66 to 206 atoms): 41 to 395 s each on 16 vCPUs (AMD EPYC, Intel Xeon)."]}